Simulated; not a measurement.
{"formula": "Nb6SnBi", "space_group": "Pm-3", "property": "Bader charges", "method": {"name": "r²SCAN, with Bader's analysis of the density", "program": "our DFT code", "known_error": "In our tests on over 100 crystals, our DFT code's and VASP's mean charges of an element differed by 0.01 e in the median, and by about 0.3 e at most, in perchlorates, where our DFT code's match a calculation with all the electrons."}, "notes": ["A Bader charge is not an oxidation state: in a salt it's usually smaller, and in an alloy it also counts how the atoms share the space.", "Our own script averages the atoms' charges, and gives any maximum of the density on a bond between two like atoms of a non-metal or metalloid to those atoms.", "Electrons between the atoms, as in an electride, count as an atom's unless the density has a maximum there.", "The values leave out spin–orbit coupling."], "structure": {"cell": {"a": 5.331}, "sites": [["Nb", "6f", 0.2467, 0, 0.5], ["Sn", "1a", 0, 0, 0], ["Bi", "1b", 0.5, 0.5, 0.5]], "relaxed_in": "r²SCAN", "starting_structure": "a guess, made by putting other elements into another crystal's structure, and relaxing or resizing it with learned potentials"}, "values": {"mean_charges_e": {"Nb": 0.32, "Sn": -0.91, "Bi": -1.03}, "mean_basin_volumes_Å3": {"Nb": 17.5, "Sn": 22.1, "Bi": 24.2}}, "ground_state": {"method": "r²SCAN", "program": "our DFT code", "energy_above_hull_meV_per_atom": 0, "magnetic_order": "none"}, "run_times": {"this_property": ["Our DFT code, r²SCAN single point with Bader charges (8 atoms, 686 k-points): 17 s on 4 vCPUs (AMD EPYC)."]}}